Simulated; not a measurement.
{"formula": "K3LiAs2O7", "space_group": "C222_1", "property": "band gap", "method": {"name": "HSE06, without phonons or spin–orbit coupling, but for the values that name the coupling", "program": "dft", "known_error": "In our tests on crystals other than halides to which it gave 4 to 6 eV, HSE06 missed 14 measured band gaps by 0.4 eV on average, nearly always too narrow, and 28 edges of absorption by as much, either way."}, "notes": ["HSE06's band edges were sought on its k-mesh, at points where the ground state's bands lie at or near their edges, and where its own levels pointed to a narrower gap. So a place that symmetry doesn't fix is usually taken from those bands, and is only rough.", "Coordinates of k are in the reciprocal axes of the conventional cell."], "structure": {"cell": {"a": 6.222, "b": 9.617, "c": 13.626}, "sites": [["K", "4a", 0.1428, 0, 0], ["K", "8c", 0.1247, 0.3407, 0.1246], ["Li", "4b", 0, 0.984, 0.25], ["As", "8c", 0.1401, 0.3114, 0.8479], ["O", "4b", 0, 0.6057, 0.25], ["O", "8c", 0.0276, 0.3191, 0.557], ["O", "8c", 0.1395, 0.0891, 0.3581], ["O", "8c", 0.2001, 0.1486, 0.814]], "relaxed_in": "r²SCAN", "starting_structure": "a guess, made by putting other elements into another crystal's structure, and relaxing or resizing it with learned potentials"}, "values": {"band_gap_eV": 5.78, "gap_type": "indirect", "valence_top_at": "near k = (0.35, 0, 0)", "conduction_bottom_at": "Γ", "least_direct_gap_eV": 5.81, "least_direct_gap_at": "Γ", "band_gap_with_spin_orbit_eV": 5.77}, "ground_state": {"method": "r²SCAN", "program": "dft", "energy_above_hull_meV_per_atom": 0, "band_gap_eV": 4.59, "magnetic_order": "none"}, "notes_on_the_results": {"notes": ["The gap with spin–orbit coupling is HSE06's, less the 0.01 eV that the coupling takes from the gap in r²SCAN on this structure."]}, "run_times": {"this_property": ["HSE06 single point with band energies (26 atoms, 16 k-points, bands at 4 k-points): 40 s on 16 vCPUs (Intel Xeon).", "r²SCAN+SOC single point with band energies (26 atoms, 24 k-points, with a search for the band edges over many further k-points): 1.9 min on 16 vCPUs (AMD EPYC).", "Together these used 40 vCPU-minutes.", "Of these, the runs added for a study of the band edges with spin–orbit coupling (methods run: r²SCAN+SOC) used 30 vCPU-minutes.", "A calculation may also rest on runs that weren't added for it."]}}